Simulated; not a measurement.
{"material": "R3m NiS(11-20) on I4₁/amd GdVO₄(110)", "family": "metals on semiconductors and insulators", "design": {"substrate": "GdVO4", "film": "NiS", "fit": 1}, "method": "One abrupt interface between two stoichiometric slabs in vacuum, at 0 K, with the film strained to the substrate. Indices are on the axes of each space group's standard setting. Each crystal was relaxed beforehand in r²SCAN+rVV10 in VASP. The learned potential PET-MAD ranked its faces and endings, and with D3 chose the arrangement, and but for magnetic metals and some other magnets set the film's thinning and inner displacements and each slab's far face, which DFT holds as they are. r²SCAN+rVV10 in our DFT code (PAW, 480 eV, dipole correction) relaxed up to 6 Å on each side of the interface, and the same atoms of each slab alone, for up to three pairs of endings. The values are those of the pair whose joined cell has the lowest energy in that DFT, once their unlike far faces are allowed for. The joined cells have the same atoms, and what one far face costs more than another is taken from single points of the same method, on slabs as wide as one repeat of the ending, which have those far faces, as the potential relaxed them, under the same top. Band edges are those of the unstrained bulk crystals in HSE06, plus any spin–orbit shift, lined up by the atoms' potentials in each slab's middle, and followed to the interface along any field there. The spin–orbit shifts of GdVO₄ are from r²SCAN in VASP.", "check_against_measurements": {"summary": "The barriers were compared with published measurements on 249 pairs, whatever face was measured and with a pair's two barriers related by its measured gap, and were 0.45 eV off for electrons and 0.53 for holes (root mean square), with the largest misses on wide gaps. Their differences between two substrates under one metal beat predicting none, though for electrons only narrowly without the gaps of over 5 eV, but those between two metals on one substrate didn't: they were 0.44 eV off against 0.38, though 70% of those measured at 0.2 eV or more had the right sign. The works were compared with those of 62 pairs, mostly from liquid drops on ceramics or glass and then raised by 28% (the median by which the solid metals' calculated surface energies exceed their liquids' measured surface tensions), and were 0.76 J/m² too high on average, most of all on nitrides, SiC and diamond, and their differences were worse than predicting none (1.04 against 0.54 J/m²). The dipole is unchecked. Where two metals' barriers were calculated to differ by 0.65 eV or more, the measured difference was typically a third of that, so a ranking of metals is the calculation's, and may not hold in real contacts. The 25 electron barriers that were calculated at 0.6 eV or less, with 1.5 eV or more for holes, were 0.5 eV too low on average. About a fifth of the library was added after this comparison: most of its magnets, ordered alloys and semimetals, every crystal of over 24 atoms, and those with Pr, Nd or a noble gas. Eleven electron barriers with those metals, seven of them Cr's, were then 0.77 eV off, or 0.43 without Cr on BN, which was 2.2 eV too low. Three more were stopped unfinished.", "properties": {"electron barrier": {"bar": "missed, with an error in a change of substrate of 0.63 eV, against a bar of 0.40 and 1.31 for predicting no change", "least_change_taken_as_resolved": "0.65 eV"}, "hole barrier": {"bar": "missed, with an error in a change of substrate of 0.80 eV, against a bar of 0.40 and 1.71 for predicting no change", "least_change_taken_as_resolved": "0.8 eV"}}, "failed": {"a barrier's change between two metals on one substrate": "an error of 0.44 eV, against a bar of 0.40 and 0.38 for predicting no change", "work of separation": "an error in a change of 1.04 J/m², against a bar of 0.45 and 0.54 for predicting no change"}}, "known_limit": "Against measurements of liquid metals on crystals with a gap, this method's works of separation did worse than predicting no change. They are those of ideal, clean faces, and can be many times the measured ones, above all on diamond, SiC and nitrides. Where our DFT code holds a lanthanide's 4f shell in the core, it uses pslibrary's PAW files with an added f projector. That projector was set by agreement with VASP, so a repeat in VASP isn't wholly independent. Our DFT code often warns that a k-mesh, which is shifted off Γ, lacks the crystal's symmetry. For 107 bulk crystals with that warning, the HSE06 gaps were within 0.1 eV of VASP's. Its effect on the slabs is untested.", "warnings": ["The 4f electrons of Gd are held in the core, as for a trivalent atom, by pslibrary's PAW files with an added f projector that was set by agreement with VASP.", "Nothing tests how far the two crystals would react in time, or whether this interface could be grown. Other faces, endings or oxygen contents can give very different values."], "caution": "Some of these results are doubtful; see the notes after them.", "substrate": {"formula": "GdVO4", "space_group": "I4_1/amd", "lattice_lengths_A": [7.159, 7.159, 6.317], "face": "(110)", "cells_in_the_ending": 1, "outer_planes_before_relaxing": "O₂, GdV at 0.9 Å, O₂ at 1.9 Å, O₂ at 2.5 Å", "on_the_relaxed_bare_face": "each element's outermost atom lies at a depth of 0.0 Å for O, 0.9 Å for V and 1.1 Å for Gd", "hse06_gap_eV": 4.46, "r2scan_rvv10_gap_without_spin_orbit_coupling_eV": 3.31, "spin_orbit_coupling_included": true, "bare_ionisation_energy_eV": 8.73, "bare_electron_affinity_eV": 4.27}, "film": {"formula": "NiS", "space_group": "R3m", "lattice_lengths_A": [9.471, 9.471, 3.118], "face": "(11-20)", "cells_in_the_ending": 1, "outer_planes_before_relaxing": "S, Ni at 0.3 Å, NiS at 1.6 Å, Ni at 2.8 Å", "on_the_relaxed_bare_face": "each element's outermost atom lies at a depth of 0.0 Å for S and 0.5 Å for Ni", "note": "The lattice lengths are the unstrained crystal's, and the bare levels the strained film's.", "bare_work_function_eV": 5.29}, "fit": "4 cells of NiS(11-20) on 2 of GdVO₄(110), with [0001] along [1-1-1], in 64.0 Å² and 168 atoms; the film is strained by −1.4% and −4.9% in the plane and +3.0% along its normal", "values": {"electron_barrier_eV": 0.9, "hole_barrier_eV": 3.56, "work_of_separation_J_per_m2": 0.42, "shortest_distance_across_A": 2.09, "interface_dipole_eV": 0.13}, "standard_errors": {}, "definitions": {"electron_barrier_eV": "The substrate's conduction edge less the Fermi level.", "hole_barrier_eV": "The Fermi level less the substrate's valence edge.", "work_of_separation_J_per_m2": "The energy to part the interface into two relaxed slabs, with the film still strained.", "shortest_distance_across_A": "The shortest distance between an atom of the substrate and one of the film.", "interface_dipole_eV": "How far joining raises the film's levels against the substrate's, from where a common vacuum level puts them."}, "search": ["the learned potential PET-MAD, with D3's dispersion, relaxed 30 placings of 3 pairs of endings, and has a work of separation of 0.43 J/m² for this one", "GdVO₄ ends, before relaxing and in one cell of its face, in O₂, GdV at 0.9 Å, O₂ at 1.9 Å, O₂ at 2.5 Å", "NiS ends, before relaxing and in one cell of its face, in S, Ni at 0.3 Å, NiS at 1.6 Å, Ni at 2.8 Å", "the potential has no spin, and was given Y in place of Gd"], "other_endings": ["in the same DFT with NiS ending in NiS, Ni at 1.2 Å, S at 1.6 Å, which ranks 0.20 J/m² behind: electron barrier 0.74 eV, hole barrier 3.72 eV, dipole +0.21 eV and work of separation 0.23 J/m², with a bare work function of 5.22 eV for NiS and Ni–O nearest across (its joined cell's furthest atom, of Ni, moved 1.23 Å; less sure, for a rearranged joined cell)", "in the same DFT with NiS ending in Ni, S at 0.3 Å, S at 1.9 Å, Ni at 2.2 Å, which ranks 0.27 J/m² behind: electron barrier 0.94 eV, hole barrier 3.51 eV, dipole +0.31 eV and work of separation 0.49 J/m², with a bare work function of 5.52 eV for NiS and Ni–O nearest across (its joined cell's furthest atom, of Ni, moved 1.30 Å; less sure, for a rearranged joined cell and a rearranged bare slab)"], "bonding": "shortest distance across 2.09 Å (Ni–O, the film's atom first); contacts within 1.17 times their covalent radii and 0.7 Å of both atoms' shortest: Ni–O 3.1 per nm² at 2.09–2.18 Å, S–Gd 3.1 per nm² at 3.07–3.25 Å", "structure": {"cell_A": [[5.967, 0.0, 0.0], [0.721, 10.718, 0.0], [0.0, 0.0, 48.0]], "symbols": "O O Gd V O O O O Gd V O O O O Gd V O O O O Gd V O O O O Gd V O O O O Gd V O O O O Gd V O O O O Gd V O O O O Gd V O O O O Gd V O O O O Gd V O O O O Gd V O O O O Gd V O O O O Gd V O O O O Gd V O O O O Gd V O O S Ni Ni S Ni S S Ni Ni S Ni S S Ni Ni S Ni S S Ni Ni S Ni S S Ni Ni S Ni S S Ni Ni S Ni S S Ni Ni S Ni S S Ni Ni S Ni S S Ni Ni S Ni S S Ni Ni S Ni S S Ni Ni S Ni S S Ni Ni S Ni S", "substrate_atoms": 96, "positions_from_the_learned_potential_A": [[4.64, 1.23, 6.77], [4.68, 4.13, 6.77], [2.98, 0.0, 7.86], [4.65, 2.68, 7.64], [3.22, 2.31, 8.58], [6.08, 3.05, 8.59], [1.38, 0.43, 9.33], [1.96, 4.94, 9.34], [1.67, 2.68, 10.2], [5.97, 0.0, 10.25], [5.77, 1.41, 11.17], [3.54, 3.94, 11.16], [0.55, 3.94, 11.8], [2.79, 1.42, 11.8], [4.66, 2.68, 12.72], [2.98, -0.0, 12.72], [4.96, 4.93, 13.65], [4.35, 0.43, 13.65], [3.04, 3.11, 14.32], [0.3, 2.25, 14.32], [0.0, 0.0, 15.25], [1.67, 2.68, 15.25], [1.46, 4.1, 16.19], [1.88, 1.26, 16.19], [4.87, 1.26, 16.86], [4.44, 4.1, 16.86], [2.98, -0.0, 17.79], [4.66, 2.68, 17.79], [3.29, 2.25, 18.72], [6.02, 3.11, 18.72], [1.37, 0.43, 19.39], [1.98, 4.93, 19.39], [1.67, 2.68, 20.32], [0.0, -0.0, 20.32], [5.8, 1.41, 21.28], [3.56, 3.92, 21.21], [0.61, 3.92, 21.96], [2.84, 1.38, 21.85], [4.67, 2.68, 22.81], [2.98, 0.01, 22.82], [4.86, 4.93, 23.63], [4.31, 0.48, 23.81], [2.9, 3.25, 24.15], [6.11, 2.36, 24.68], [0.0, 0.04, 25.21], [1.78, 2.63, 25.29], [2.1, 3.82, 26.55], [2.12, 1.06, 25.71], [2.02, 6.59, 6.77], [2.06, 9.49, 6.77], [6.32, 5.36, 7.86], [2.03, 8.04, 7.64], [0.59, 7.67, 8.58], [3.46, 8.41, 8.59], [4.72, 5.78, 9.33], [5.3, 10.3, 9.34], [5.02, 8.04, 10.2], [3.34, 5.36, 10.25], [3.15, 6.77, 11.17], [0.92, 9.3, 11.16], [3.9, 9.3, 11.8], [6.13, 6.78, 11.8], [2.03, 8.04, 12.72], [6.33, 5.36, 12.72], [2.34, 10.28, 13.65], [1.73, 5.79, 13.65], [6.38, 8.47, 14.32], [3.65, 7.6, 14.32], [3.34, 5.36, 15.25], [5.02, 8.04, 15.25], [4.8, 9.46, 16.19], [5.23, 6.62, 16.19], [2.24, 6.62, 16.86], [1.82, 9.46, 16.86], [6.33, 5.36, 17.79], [2.03, 8.04, 17.79], [0.66, 7.6, 18.72], [3.4, 8.47, 18.72], [4.71, 5.79, 19.39], [5.32, 10.28, 19.39], [5.02, 8.04, 20.32], [3.34, 5.36, 20.32], [3.16, 6.77, 21.28], [0.93, 9.28, 21.21], [3.95, 9.29, 21.95], [6.15, 6.75, 21.86], [2.01, 8.06, 22.8], [6.3, 5.36, 22.82], [2.23, 10.32, 23.61], [1.64, 5.86, 23.83], [6.29, 8.62, 24.27], [3.46, 7.74, 24.56], [3.32, 5.4, 25.18], [5.03, 8.01, 25.28], [5.15, 9.19, 26.55], [5.3, 6.44, 25.76], [5.84, 6.76, 41.23], [5.51, 2.94, 40.69], [1.33, 6.22, 39.5], [1.05, 4.08, 39.56], [5.44, 2.95, 38.18], [5.86, 6.68, 37.87], [1.97, 4.01, 36.28], [0.4, 5.65, 35.91], [0.42, 3.53, 34.62], [4.91, 6.74, 34.62], [0.41, 5.64, 33.34], [1.97, 4.0, 32.97], [5.85, 6.69, 31.38], [5.39, 2.97, 31.08], [1.41, 6.16, 29.89], [1.03, 4.04, 29.82], [5.53, 2.92, 28.6], [5.96, 6.54, 28.28], [2.86, 6.76, 41.23], [2.52, 2.94, 40.69], [4.31, 6.22, 39.5], [4.04, 4.08, 39.56], [2.46, 2.95, 38.18], [2.88, 6.68, 37.87], [4.95, 4.01, 36.28], [3.39, 5.65, 35.91], [3.4, 3.53, 34.62], [1.93, 6.74, 34.62], [3.39, 5.64, 33.34], [4.95, 4.01, 32.98], [2.92, 6.69, 31.43], [2.51, 2.93, 30.99], [4.29, 6.24, 29.71], [4.0, 4.08, 29.59], [2.39, 2.99, 28.38], [2.95, 6.86, 27.89], [3.99, 1.4, 41.23], [4.38, 8.3, 40.69], [5.44, 0.86, 39.5], [5.89, 9.43, 39.56], [4.31, 8.31, 38.18], [4.01, 1.32, 37.87], [0.84, 9.37, 36.28], [4.52, 0.29, 35.91], [5.26, 8.89, 34.62], [3.06, 1.38, 34.62], [4.52, 0.28, 33.34], [0.84, 9.36, 33.0], [4.01, 1.32, 31.4], [4.3, 8.34, 30.98], [5.39, 0.82, 29.78], [5.96, 9.4, 29.8], [4.63, 8.34, 28.37], [4.0, 1.46, 28.0], [1.01, 1.4, 41.23], [1.39, 8.3, 40.69], [2.46, 0.86, 39.5], [2.9, 9.43, 39.56], [1.32, 8.31, 38.18], [1.03, 1.32, 37.87], [3.82, 9.37, 36.28], [1.54, 0.29, 35.91], [2.27, 8.89, 34.62], [6.05, 1.38, 34.62], [1.54, 0.28, 33.34], [3.82, 9.38, 32.96], [1.06, 1.31, 31.36], [1.37, 8.29, 31.13], [2.5, 0.86, 29.67], [3.02, 9.43, 29.48], [1.39, 8.24, 28.62], [0.87, 1.22, 28.15]], "relaxed_positions_A": [[4.64, 1.23, 6.77], [4.68, 4.13, 6.77], [2.98, 0.0, 7.86], [4.65, 2.68, 7.64], [3.22, 2.31, 8.58], [6.08, 3.05, 8.59], [1.38, 0.43, 9.33], [1.96, 4.94, 9.34], [1.67, 2.68, 10.2], [5.97, 0.0, 10.25], [5.77, 1.41, 11.17], [3.54, 3.94, 11.16], [0.55, 3.94, 11.8], [2.79, 1.42, 11.8], [4.66, 2.68, 12.72], [2.98, 0.0, 12.72], [4.96, 4.93, 13.65], [4.35, 0.43, 13.65], [3.04, 3.11, 14.32], [0.3, 2.25, 14.32], [0.0, 0.0, 15.25], [1.67, 2.68, 15.25], [1.46, 4.1, 16.19], [1.88, 1.26, 16.19], [4.87, 1.26, 16.86], [4.44, 4.1, 16.86], [2.98, 0.0, 17.79], [4.66, 2.68, 17.79], [3.29, 2.25, 18.72], [6.02, 3.11, 18.72], [1.37, 0.43, 19.39], [1.98, 4.93, 19.39], [1.67, 2.68, 20.32], [0.0, 0.0, 20.32], [5.78, 1.41, 21.27], [3.57, 3.93, 21.21], [0.62, 3.92, 21.99], [2.83, 1.38, 21.87], [4.67, 2.68, 22.87], [2.97, 0.01, 22.86], [4.86, 4.94, 23.65], [4.3, 0.49, 23.85], [2.87, 3.27, 24.18], [6.09, 2.38, 24.76], [-0.01, 0.03, 25.32], [1.77, 2.64, 25.34], [2.1, 3.81, 26.6], [2.13, 1.07, 25.74], [2.02, 6.59, 6.77], [2.06, 9.49, 6.77], [6.32, 5.36, 7.86], [2.03, 8.04, 7.64], [0.59, 7.67, 8.58], [3.46, 8.41, 8.59], [4.72, 5.78, 9.33], [5.3, 10.3, 9.34], [5.02, 8.04, 10.2], [3.34, 5.36, 10.25], [3.15, 6.77, 11.17], [0.92, 9.3, 11.16], [3.9, 9.3, 11.8], [6.13, 6.78, 11.8], [2.03, 8.04, 12.72], [6.33, 5.36, 12.72], [2.34, 10.28, 13.65], [1.73, 5.79, 13.65], [6.38, 8.47, 14.32], [3.65, 7.6, 14.32], [3.34, 5.36, 15.25], [5.02, 8.04, 15.25], [4.8, 9.46, 16.19], [5.23, 6.62, 16.19], [2.24, 6.62, 16.86], [1.82, 9.46, 16.86], [6.33, 5.36, 17.79], [2.03, 8.04, 17.79], [0.66, 7.6, 18.72], [3.4, 8.47, 18.72], [4.71, 5.79, 19.39], [5.32, 10.28, 19.39], [5.02, 8.04, 20.32], [3.34, 5.36, 20.32], [3.15, 6.76, 21.27], [0.94, 9.28, 21.2], [3.96, 9.29, 21.98], [6.15, 6.74, 21.87], [2.01, 8.06, 22.85], [6.31, 5.36, 22.85], [2.22, 10.33, 23.64], [1.65, 5.86, 23.85], [6.25, 8.64, 24.25], [3.44, 7.76, 24.64], [3.32, 5.4, 25.28], [5.03, 8.03, 25.31], [5.21, 9.21, 26.56], [5.34, 6.47, 25.78], [5.81, 6.74, 41.3], [5.47, 2.93, 40.75], [1.29, 6.2, 39.56], [1.02, 4.06, 39.62], [5.4, 2.94, 38.24], [5.83, 6.66, 37.94], [1.93, 4.0, 36.34], [0.37, 5.63, 35.98], [0.39, 3.52, 34.69], [4.88, 6.72, 34.69], [0.37, 5.63, 33.4], [1.94, 3.98, 33.04], [5.83, 6.68, 31.47], [5.41, 2.93, 31.16], [1.38, 6.14, 29.99], [1.03, 4.02, 29.86], [5.51, 2.89, 28.68], [5.97, 6.52, 28.34], [2.82, 6.74, 41.3], [2.49, 2.93, 40.75], [4.28, 6.2, 39.56], [4.0, 4.06, 39.62], [2.42, 2.94, 38.24], [2.85, 6.66, 37.94], [4.92, 4.0, 36.34], [3.35, 5.63, 35.98], [3.37, 3.52, 34.69], [1.9, 6.72, 34.69], [3.35, 5.63, 33.4], [4.91, 3.99, 33.05], [2.9, 6.67, 31.49], [2.49, 2.92, 31.08], [4.31, 6.23, 29.81], [4.0, 4.06, 29.66], [2.41, 2.95, 28.48], [2.98, 6.85, 27.96], [3.96, 1.38, 41.3], [4.34, 8.28, 40.75], [5.41, 0.84, 39.56], [5.85, 9.42, 39.62], [4.27, 8.3, 38.24], [3.98, 1.3, 37.94], [0.8, 9.36, 36.34], [4.48, 0.27, 35.98], [5.22, 8.88, 34.69], [3.03, 1.36, 34.69], [4.49, 0.27, 33.4], [0.8, 9.35, 33.07], [4.01, 1.3, 31.47], [4.3, 8.33, 31.05], [5.41, 0.8, 29.88], [5.96, 9.37, 29.84], [4.62, 8.3, 28.45], [4.0, 1.43, 28.07], [0.97, 1.38, 41.3], [1.36, 8.28, 40.75], [2.42, 0.84, 39.56], [2.87, 9.42, 39.62], [1.29, 8.3, 38.24], [0.99, 1.3, 37.94], [3.78, 9.36, 36.34], [1.5, 0.27, 35.98], [2.24, 8.88, 34.69], [6.01, 1.36, 34.69], [1.5, 0.27, 33.4], [3.78, 9.35, 33.02], [1.05, 1.29, 31.44], [1.35, 8.26, 31.22], [2.5, 0.86, 29.78], [3.04, 9.42, 29.52], [1.42, 8.2, 28.71], [0.88, 1.21, 28.23]], "largest_force_eV_per_A": 0.061}, "notes_on_the_results": {"warnings": ["The comparison with measurements ranked the pairs of endings by their works of separation less the learned potential's costs of cutting their faces, and wasn't repeated with this ranking."]}, "run_times": ["structure search with the learned potential PET-MAD and D3 (168 atoms): 505 s on 16 vCPUs (AMD EPYC).", "r²SCAN+rVV10 potentials and edges of a bulk crystal in our DFT code (12 atoms): 6 s on 16 vCPUs (AMD EPYC).", "HSE06 band edges of a bulk crystal in our DFT code (12 atoms): 31 s on 16 vCPUs (AMD EPYC).", "r²SCAN+rVV10 relaxation of a slab in our DFT code, 9 runs (96 to 168 atoms): 713 to 9,875 s each on 16 vCPUs (Intel Xeon).", "r²SCAN+rVV10 single point of a slab in our DFT code, 3 runs (168 atoms): 1,300 to 2,325 s each on 60 vCPUs (AMD EPYC, Intel Xeon).", "r²SCAN+rVV10 single point of a slab in our DFT code (96 atoms): 823 s on 16 vCPUs (Intel Xeon).", "r²SCAN+rVV10 relaxation of a slab in our DFT code, 3 runs (72 atoms): 203 to 263 s each on 16 vCPUs (Intel Xeon).", "r²SCAN+rVV10 single point of a slab in our DFT code, 3 runs (72 atoms): 80 to 263 s each on 16 vCPUs (Intel Xeon).", "r²SCAN+rVV10 single points of two or three slabs that differ in their far faces, for the ranking, in our DFT code, 2 runs (18 to 24 atoms): 64 to 217 s each on 16 vCPUs (Intel Xeon).", "HSE06 band edges of GdVO₄, at listed points and over the zone, in our DFT code (12 atoms): 28 s on 16 vCPUs (Intel Xeon)."]}